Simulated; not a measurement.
{"formula": "YAuGa3", "space_group": "I4mm", "property": "Bader charges", "method": {"name": "r²SCAN, with Bader's analysis of the density", "program": "our DFT code", "known_error": "In our tests on over 100 crystals, our DFT code's and VASP's mean charges of an element differed by 0.01 e in the median, and by about 0.3 e at most, in perchlorates, where our DFT code's match a calculation with all the electrons."}, "notes": ["Sites are numbered by element in the order of the structure's list, and are given only where an element's atoms differ by 0.05 e or more.", "A Bader charge is not an oxidation state: in a salt it's usually smaller, and in an alloy it also counts how the atoms share the space.", "Our own script averages the atoms' charges, and gives any maximum of the density on a bond between two like atoms of a non-metal or metalloid to those atoms.", "Electrons between the atoms, as in an electride, count as an atom's unless the density has a maximum there.", "The values leave out spin–orbit coupling."], "structure": {"cell": {"a": 4.138, "c": 11.166}, "sites": [["Y", "2a", 0, 0, 0], ["Au", "2a", 0, 0, 0.376], ["Ga", "2a", 0, 0, 0.5967], ["Ga", "4b", 0, 0.5, 0.2376]], "relaxed_in": "r²SCAN", "starting_structure": "a guess, made by putting other elements into another crystal's structure, and relaxing or resizing it with learned potentials"}, "values": {"mean_charges_e": {"Y": 1.74, "Au": -1.45, "Ga": -0.1}, "charges_of_unlike_sites_e": {"Ga1": -0.43, "Ga2": 0.07}, "mean_basin_volumes_Å3": {"Y": 16.6, "Au": 26.2, "Ga": 17.6}}, "ground_state": {"method": "r²SCAN", "program": "our DFT code", "energy_above_hull_meV_per_atom": 0, "magnetic_order": "none"}, "run_times": {"this_property": ["Our DFT code, r²SCAN single point with Bader charges (5 atoms, 864 k-points): 17 s on 4 vCPUs (AMD EPYC)."]}}